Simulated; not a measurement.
{"reaction": "NiCp2 + Al(CH3)3 → Ni(CH3)Cp + Al(CH3)2Cp", "what": "Exchange of ligands in the gas: Cp on Ni changes places with CH3 on the Al of Al(CH3)3.", "abbreviations": {"Cp": "cyclopentadienyl, C5H5"}, "about": "One reaction of two uncharged molecules in the gas. The first is a precursor for atomic layer or chemical vapour deposition, a fragment of one or the product of its earlier exchanges, and the other a co-reactant, etchant, by-product or radical that it may meet. Such reactions run where doses overlap, and are only analogues of those on a surface. The reaction was listed by rule, so the same pair may react faster in another way, and its molecules may never have been made. Each is taken as a monomer, though some, such as BH3 and many of Al's, dimerise. Formulas show which atoms are joined, and no multiple bonds.", "method": {"program": "PySCF 2.15.1, in Gaussian basis sets with density fitting. Elements beyond Kr have scalar-relativistic core potentials, and lighter ones no relativity.", "search": "The learned potential OrbMol-v2 searched each molecule's shapes, conformers and spins. It sought the path from random guesses with the bonds half made, and by drawing the free molecules together, and followed each saddle down on both sides. Isomers of one complex are taken to interconvert freely.", "structures": "The lowest few forms of each molecule and the lowest path's saddles were relaxed in ωB97X-D3(BJ), in def2-TZVP with def2-SVP on C and H. So were that path's intermediates, and the reactants' complex and the deepest one where the potential binds them by over 34 kJ/mol, in one whole spin. That functional also gave the harmonic vibrations (by finite differences), the dipoles, the Mayer bond orders and the Hirshfeld charges, whose free atoms are spherical, spin-restricted Hartree–Fock ones.", "energies": "Single points on those structures in def2-TZVPD, with no counterpoise correction. ωB97M-V is the main method, and each molecule has the spin that is lowest in it. Open shells are unrestricted, and so is a singlet saddle, pair's complex or molecule with a partly filled d shell, where ωB97X-D3(BJ) finds that lower. Those states were tested for stability only in that functional, from which the others start. The d⁰ molecules of Cr, Ru and Os were tested too, unless a doubt says otherwise, but are taken as open shells only where all four functionals prefer that by 8 kJ/mol or more, since exact exchange favours it. Other singlet molecules are restricted and untested. r²SCAN has no exact exchange, and usually puts barriers too low. Spin–orbit coupling is left out, but for the levels of free O, OH and halogen atoms, which are from separate first-order PBE0 runs in our DFT code.", "thermal_terms": "Ideal gases at 1 bar, of rigid rotors with unscaled harmonic vibrations, each in one conformer. The entropy of modes under about 100 cm⁻¹ is damped by Grimme's formula. All the methods share these terms.", "rates": "Transition-state theory from the free reactants over each saddle, with Eckart's tunnelling. That is in series with their meeting, as hard spheres 5 Å across, and with the products' parting, by detailed balance with such a meeting (or for a single product, with its falling apart at kT/h). They're forward rates, in the limit of high pressure, with any complex in a steady state. An error of 10 kJ/mol changes one eightfold at 300 °C. The shared entropies' error can be tenfold too, and isn't in the spread."}, "known_errors": ["Against measurements on small molecules, ωB97M-V missed three of our five marks. Its reaction enthalpies are off by 7 kJ/mol on average (8%) in 27 cases with no transition metal, which passed, and by 20 (24%) in 14 with one, which missed. Its 16 rates of abstraction are off threefold on average, which passed. Its 12 other rates are off twentyfold, and their changes between like cases by 106%, which missed. The worst are its only two of transition metals: Ti(NMe2)4 with NH3 is ten million times too slow, for no known reason, and Fe(CO)4 with H2, which changes spin, 20,000 times too fast. Its 20 activation energies are off by 7 kJ/mol (42%), which missed. In that order CCSD(T), which lacks that Ti case, is off by 6%, 16%, elevenfold, eightfold and 21%. Four more cases have no calculated rate. Nearly all the rates are of silanes and germanes, and none is of Mo, W, Ru, Rh or Ir, nor of an exchange between centres, a silylation, an addition to an oxo or a transfer of O.", "In 47 random cases with a rate, most of them small, a separate search from other random starts gave one over ten times higher in 1 (2%), by 300,000 times, and over ten times lower in 2.", "DFT refines only the potential's lowest saddle for a stage, unless that fails. "], "molecules": {"NiCp2": {"spin": "triplet", "other_spins_over_it_kJ_mol": {"singlet, as one determinant that mixes spins (⟨S²⟩ is 1.01 in ωB97M-V), so the pure spin's gap can be twice this": {"ωB97M-V": 43.0, "PW6B95-D3(BJ)": 38.5, "PBE0-D3(BJ)": 39.2, "r²SCAN-D4": 33.5}}, "reacting_bonds": ["Ni–C 2.19 Å, order 0.37; summed over that group's 5 donor atoms, 1.87"], "charges_e": ["Ni +0.23"], "dipole_D": 0.0, "symmetry_number": 10}, "Al(CH3)3": {"spin": "singlet", "reacting_bonds": ["Al–C 1.96 Å, order 1.05"], "dipole_D": 0.01, "symmetry_number": 6}, "Ni(CH3)Cp": {"spin": "triplet", "other_spins_over_it_kJ_mol": {"singlet, as one determinant that mixes spins (⟨S²⟩ is 0.85 in ωB97M-V), so the pure spin's gap can be twice this": {"ωB97M-V": 40.9, "PW6B95-D3(BJ)": 37.6, "PBE0-D3(BJ)": 38.9, "r²SCAN-D4": 29.3}}, "reacting_bonds": ["Ni–C 1.95 Å, order 1.05"], "charges_e": ["Ni +0.28"], "dipole_D": 1.49, "symmetry_number": 1}, "Al(CH3)2Cp": {"spin": "singlet", "reacting_bonds": ["Al–C 2.26 Å, order 0.42; summed over that group's 5 donor atoms, 1.88"], "charges_e": ["Al +0.50"], "dipole_D": 0.93, "symmetry_number": 1}}, "reaction_enthalpy_at_298_K_kJ_mol": {"ωB97M-V": 108.6, "PW6B95-D3(BJ)": 106.6, "PBE0-D3(BJ)": 104.4, "r²SCAN-D4": 117.6, "range": "13.2 kJ/mol, 12% of their mean size", "signs": "agree"}, "of_which_zero_point_kJ_mol": 1.3, "reaction_entropy_at_298_K_J_mol_K": 34.5, "ωB97M-V_reaction_free_energy_at_1_bar_kJ_mol": {"100 °C": 95.8, "200 °C": 92.5, "300 °C": 89.3, "400 °C": 86.1}, "paths": [{"whole_spin": "triplet", "tries": 176, "path": "The lowest found. A lower one may exist.", "stages": [{"saddle_between": "the reactants' complex and an intermediate with both the old and the new bonds, by descents on the potential, whose saddle is like this one", "imaginary_mode_cm-1": "108i", "enthalpy_over_the_free_reactants_at_298_K_kJ_mol": {"ωB97M-V": 30.2, "PW6B95-D3(BJ)": 24.1, "PBE0-D3(BJ)": 25.2, "r²SCAN-D4": 25.3, "range": "6.1 kJ/mol, 23% of their mean size", "signs": "agree"}, "of_which_zero_point_kJ_mol": 6.6, "entropy_at_298_K_J_mol_K": -179.5, "parting": ["Ni–C 2.12 Å, order 0.45; summed over that group's 5 donor atoms, 1.31", "Al–C 1.99 Å, order 1.00"], "forming": ["Ni–C 2.93 Å, order 0.08", "Al–C 2.43 Å, order 0.26; summed over that group's 5 donor atoms, 0.36"], "charge_on_the_first_reactants_atoms_e": 0.23, "spin_on_them": 1.97, "structure_Å": "Ni 0.00 0.00 0.00; C -0.56 -1.88 -0.79; H -0.40 -1.83 -1.86; C 0.25 -2.60 0.15; H 1.20 -3.09 -0.08; C -0.40 -2.58 1.40; H -0.04 -3.05 2.31; C -1.58 -1.80 1.28; H -2.39 -1.74 2.01; C -1.68 -1.35 -0.08; H -2.55 -0.86 -0.53; C 1.25 1.01 -1.51; H 1.92 0.47 -2.17; C -0.12 1.32 -1.77; H -0.68 1.05 -2.67; C -0.64 1.99 -0.64; H -1.67 2.35 -0.52; C 0.40 2.11 0.33; H 0.30 2.56 1.31; C 1.57 1.50 -0.21; H 2.53 1.42 0.28; Al -0.74 -0.32 3.01; C -1.14 -1.46 4.56; H -2.20 -1.80 4.59; H -0.51 -2.37 4.63; H -0.98 -0.89 5.49; C -1.98 1.19 2.74; H -1.60 2.11 3.21; H -2.95 0.97 3.23; H -2.20 1.43 1.69; C 1.21 -0.12 2.66; H 1.69 -0.78 3.41; H 1.63 -0.44 1.70; H 1.57 0.91 2.84"}, {"no_saddle_in_DFT": "On the potential the free products can fall together into an intermediate with both the old and the new bonds with no barrier. ωB97X-D3(BJ) single points at 24 places on that approach, from +9 to -122 kJ/mol over those molecules in their lowest spins, rise by 10 kJ/mol, so there may be a barrier of up to about that, but a search from their top found no saddle of this reaction."}], "lowest_complexes_found": [{"what": "the reactants' complex", "enthalpy_over_the_free_reactants_at_298_K_kJ_mol": {"ωB97M-V": -19.0, "PW6B95-D3(BJ)": -21.6, "PBE0-D3(BJ)": -16.3, "r²SCAN-D4": -15.9, "range": "5.7 kJ/mol, 31% of their mean size", "signs": "agree"}, "entropy_at_298_K_J_mol_K": -148.4, "parting": ["Ni–C 2.19 Å, order 0.39; summed over that group's 5 donor atoms, 1.84", "Al–C 1.96 Å, order 1.08"], "forming": ["Ni–C 4.17 Å, order 0.00", "Al–C 3.32 Å, order 0.04; summed over that group's 5 donor atoms, 0.08"], "charge_on_the_first_reactants_atoms_e": 0.08, "spin_on_them": 2.0}, {"what": "an intermediate with both the old and the new bonds", "enthalpy_over_the_free_reactants_at_298_K_kJ_mol": {"ωB97M-V": 11.1, "PW6B95-D3(BJ)": 10.0, "PBE0-D3(BJ)": 3.8, "r²SCAN-D4": 6.1, "range": "7.3 kJ/mol, of values near zero", "signs": "agree"}, "entropy_at_298_K_J_mol_K": -173.3, "parting": ["Ni–C 2.31 Å, order 0.34; summed over that group's 5 donor atoms, 0.83", "Al–C 2.08 Å, order 0.65"], "forming": ["Ni–C 2.17 Å, order 0.52", "Al–C 2.17 Å, order 0.48; summed over that group's 5 donor atoms, 0.73"], "other_bonds_between_the_two": ["Ni–Al 2.74 Å, order 0.14"], "charge_on_the_first_reactants_atoms_e": 0.16, "spin_on_them": 1.93}]}], "rates": {"°C": [100, 200, 300, 400], "log10_rate_constant_cm3_per_molecule_and_s": {"ωB97M-V": [-23.0, -19.8, -18.2, -17.5], "PW6B95-D3(BJ)": [-22.7, -19.5, -17.8, -17.1], "PBE0-D3(BJ)": [-22.4, -19.3, -17.8, -17.1], "r²SCAN-D4": [-24.2, -20.7, -18.5, -17.3], "range": [1.8, 1.4, 0.7, 0.4]}, "ωB97M-V_log10_chance_per_collision": [-13.5, -10.3, -8.8, -8.1], "ωB97M-V_limited_at_300_°C_by": "a saddle", "ωB97M-V_tunnelling_factor_at_the_highest_saddle": [1.0, 1.0, 1.0, 1.0]}, "notes_on_the_results": {"doubts": ["A stage of the triplet path has no saddle in DFT, and its rate takes that stage to be no bottleneck."]}, "run_times": ["search over shapes, conformers and spins, with the learned potential OrbMol-v2, 4 runs (13 to 21 atoms): 26 to 137 s each on 4 vCPUs (AMD EPYC).", "ωB97X-D3(BJ) relaxations and vibrations, and single points in four functionals, in PySCF, 3 runs (15 to 21 atoms): 802 to 5,911 s each on 8 vCPUs (AMD EPYC, Intel Xeon).", "ωB97X-D3(BJ) relaxations and vibrations, and single points in four functionals, in PySCF (13 atoms): 320 s on 4 vCPUs (AMD EPYC).", "search for a reaction's path, with the learned potential OrbMol-v2, 2 runs (34 atoms): 989 to 1,012 s each on 16 vCPUs (Intel Xeon).", "ωB97X-D3(BJ) saddle search and vibrations, and single points in four functionals, in PySCF (34 atoms): 9,228 s on 16 vCPUs (Intel Xeon).", "ωB97X-D3(BJ) single points along a path, and a saddle search from its top, in PySCF (34 atoms): 23,808 s on 16 vCPUs (Intel Xeon).", "ωB97X-D3(BJ) relaxation of a complex, its vibrations, and single points in four functionals, in PySCF, 2 runs (34 atoms): 7,542 to 8,168 s each on 16 vCPUs (AMD EPYC, Intel Xeon)."]}